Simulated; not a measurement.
{"property": "nucleation of a metal on a surface: a small cluster, flat against heaped", "metal": "Sn", "atoms": 2, "substrate": "bare TiC(100)", "series": ["Sn clusters on bare TiC(100), by the number of atoms", "Clusters of 2 atoms on bare TiC(100), by the metal", "Clusters of 2 Sn atoms, by the substrate"], "slab": "The slab was cut from the bulk crystal, with 4 atomic layers. The lowest 2 are held at the bulk's places. Its cell has 104 atoms. ", "method": "Plane-wave PAW DFT, with a dipole correction, a 3×3 k-mesh and 0.15 eV of Gaussian smearing, from which the energies are extrapolated to none. r²SCAN+rVV10 (cutoff 450 eV) chose the structures. RPBE (420 eV) and PBEsol (420 eV) relaxed those again wherever they give a value, with no wider search. All are on r²SCAN+rVV10's lattice. In the DFT code each final energy had a search for lower electronic states with collinear spins, which doesn't try every magnetic order. There is no spin–orbit, zero-point or thermal term, and no vibrations were calculated. The free atom is in each method's lowest state, which needn't be the real atom's.", "search": "The learned potentials PET-MAD-S v1.6.0 and PET-OMat-S v1.0.0 (with D3) and a third one relaxed 350 random, grown and altered starts, and any that split or came within 4.3 Å of its periodic image was dropped. r²SCAN+rVV10 at 450 eV on a 2×2 k-mesh shifted off Γ began to relax 10 of their low structures, and went on with 4, of which 2 had the full settings. A potential also chose some of the relaxations' steps, but every structure here ends on DFT's own forces (at most 0.06 eV/Å, or 0.08 in the other relaxed methods).", "definitions": "A cluster is heaped if an atom sits on top of others, or stands over 1.2 Å above one and clearly further from the slab, so an upright one counts. Any other is called flat, and can be tilted, puckered or even three-dimensional. Either may be a saddle. One under which a bond of the slab has parted counts apart, as reacted. Reactions, alloying and defects weren't searched for. But for their difference, the energies are of the lower of flat and heaped, and a positive binding is a gain.", "known_errors": "This method missed our own marks against measurements. In r²SCAN+rVV10, dimers' binding on metals had a median error of 47% (0.09 eV; always guessing the measured median gives 34%), too strong in 6 of 14, with the right sign in 10 of 11 changes over 0.1 eV. Lone atoms' binding, nearly all on metals, had a median error of 26% (0.53 eV; always guessing the measured median gives 15%), too strong in 21 of 26, with the right sign in 48 of 62 changes over 0.1 eV. Whether the flat cluster of six is the lower gave the observed wetting in 50 of 59 pairs, and wrongly said 'wets' in 9 and 'does not wet' in 0, while guessing that metals alone are wetted gets 50. No nitride, silica or passivated face was among these. A search of twice the effort from another seed, on 25 random pairs of this sort, ended over 0.1 eV lower for 8 of 129 structures and as much higher for 1 (by at most 1.2 eV, or 11% of that one's binding against free atoms). It found 6 forms that the first hadn't, and missed 3. With a denser mesh (and a metal one layer thicker) or a wider sheet, the binding per atom of 12 clusters of four against free atoms moved by at most 0.09 eV (2%). Heaped less flat moved by at most 0.11 eV (10% of its mean size), but for one case whose new search missed the lowest heap, by 2.0 eV.", "doubts": ["Some of these results are doubtful; see the notes after them."], "energies_eV": {"binding per atom, against lone adatoms": {"r²SCAN+rVV10": 0.67, "RPBE": 0.59, "PBEsol": 0.63}, "binding of the last atom, against a lone adatom": {"r²SCAN+rVV10": 1.35, "RPBE": 1.19, "PBEsol": 1.26}, "binding per atom, against free atoms": {"r²SCAN+rVV10": 3.54, "RPBE": 2.75, "PBEsol": 3.68}}, "agreement_on_the_sign": {"binding per atom, against lone adatoms": "all 3 methods agree"}, "forms_not_found": {"heaped": "Of the heaped structures that r²SCAN+rVV10 followed, 2 became flat."}, "structures_in_r²SCAN+rVV10": {"surface_cell_ang": [[11.02, 0.0], [0.0, 11.02]], "flat": {"shape": "a line", "raised_atoms": 0, "distances_between_neighbours_ang": [2.9], "each_atom's_nearest_in_the_slab_ang": ["C 2.23", "C 2.23"], "heights_over_the_clean_slab's_highest_atom_but_H_ang": [2.21, 2.21], "largest_move_of_a_slab_atom_but_H_ang": 0.05, "bader_charge_e": 0.29, "atoms'_Hirshfeld_moments_muB": [0.0, 0.0], "moment_of_the_cell_muB": 0.0, "work_function_eV": 4.69, "binding_within_the_cluster_lifted_off_and_frozen_eV": 2.49, "binding_of_that_frozen_cluster_to_the_slab_eV": 4.58, "distance_to_its_periodic_image_ang": 8.8, "atoms_from_its_middle_ang": ["Sn -0.80 -1.20 0.00", "Sn 0.80 1.20 0.00"], "nearest_slab_atoms_ang": ["C 0.85 1.28 -2.23", "C -0.85 -1.28 -2.23", "Ti -1.31 0.88 -2.30", "Ti 1.31 -0.88 -2.30", "Ti 0.42 3.42 -2.30", "Ti -0.42 -3.42 -2.30", "Ti -2.99 -1.70 -2.30", "Ti 2.99 1.70 -2.30"]}}, "lone_adatom": {"binding_against_the_free_atom_eV": {"r²SCAN+rVV10": 2.86, "RPBE": 2.16, "PBEsol": 3.05}, "in_r²SCAN+rVV10": {"each_atom's_nearest_in_the_slab_ang": ["C 2.46, C 2.46, Ti 2.76, Ti 2.76"], "heights_over_the_clean_slab's_highest_atom_but_H_ang": [2.09], "largest_move_of_a_slab_atom_but_H_ang": 0.15, "bader_charge_e": 0.39, "atoms'_Hirshfeld_moments_muB": [0.3], "moment_of_the_cell_muB": 0.6, "work_function_eV": 4.38}}, "free_atom's_unpaired_electrons": {"r²SCAN+rVV10": 2.0, "RPBE": 2.0, "PBEsol": 2.0}, "clean_slab_in_r²SCAN+rVV10": {"work_function_eV": 4.5}, "notes_on_the_results": {"doubts": ["The program questioned the state or energy of the free atom in PBEsol (fractionally_occupied_shell)."]}, "run_times": ["relaxations with a learned potential, and not DFT, 6 runs (105 to 106 atoms): 1 to 9 s each on one shared H100.", "search for a cluster's structures on the learned potential PET-MAD-S v1.6.0, 2 runs (105 to 106 atoms): 193 to 393 s each on 8 vCPUs (AMD EPYC).", "search for a cluster's structures on the learned potential PET-OMat-S v1.0.0, 2 runs (105 to 106 atoms): 109 to 410 s each on 8 vCPUs (AMD EPYC, Intel Xeon).", "r²SCAN+rVV10 points of a first look at a cluster, in the DFT code, 5 runs (105 to 106 atoms): 10 to 12 s each on one H100.", "r²SCAN+rVV10 points of a first look at a cluster (first steps chosen on PET-MAD-S v1.6.0, corrected to them), in the DFT code, 4 runs (105 to 106 atoms): 22 to 24 s each on one H100.", "r²SCAN+rVV10 points of a first look at a cluster (first steps chosen on PET-OMat-S v1.0.0, corrected to them), in the DFT code, 6 runs (105 to 106 atoms): 15 to 21 s each on one H100.", "r²SCAN+rVV10 points that relax a cluster (first steps chosen on PET-OMat-S v1.0.0, corrected to them), in the DFT code, 2 runs (106 atoms): 33 to 45 s each on one H100.", "r²SCAN+rVV10 points that relax a cluster, with the search for lower states (first steps chosen on PET-MAD-S v1.6.0, corrected to them), in the DFT code, 3 runs (105 to 106 atoms): 45 to 76 s each on one H100.", "RPBE points that relax a cluster, with the search for lower states (first steps chosen on PET-MAD-S v1.6.0, corrected to them), in the DFT code (106 atoms): 29 s on one H100.", "PBEsol points that relax a cluster, with the search for lower states (first steps chosen on PET-MAD-S v1.6.0, corrected to them), in the DFT code (106 atoms): 28 s on one H100.", "r²SCAN+rVV10 single points of a cluster lifted off its slab, with the search for lower states, in the DFT code (2 atoms): 10 s on one H100.", "r²SCAN+rVV10 relaxation of a clean slab (104 atoms): 403 s on 16 vCPUs (AMD EPYC).", "test of whether clusters break a slab's bonds, on the learned potential PET-MAD-S v1.6.0 (108 atoms): 85 s on 4 vCPUs (Intel Xeon).", "test of whether clusters break a slab's bonds, on the learned potential PET-OMat-S v1.0.0 (108 atoms): 66 s on 4 vCPUs (Intel Xeon).", "drawing of a cluster's random starts, 14 runs (105 to 110 atoms): 2 to 5 s each on 4 vCPUs (AMD EPYC, Intel Xeon).", "r²SCAN+rVV10 points that relax a cluster, with the search for lower states (first steps chosen on PET-OMat-S v1.0.0, corrected to them), in the DFT code (105 atoms): 80 s on one H100.", "RPBE relaxation of a clean slab, 2 runs (104 atoms): 24 to 392 s each on 16 vCPUs (AMD EPYC).", "RPBE points that relax a cluster, with the search for lower states (first steps chosen on PET-OMat-S v1.0.0, corrected to them), in the DFT code (105 atoms): 32 s on one H100.", "PBEsol relaxation of a clean slab, 2 runs (104 atoms): 23 to 453 s each on 16 vCPUs (AMD EPYC).", "PBEsol points that relax a cluster, with the search for lower states (first steps chosen on PET-OMat-S v1.0.0, corrected to them), in the DFT code (105 atoms): 40 s on one H100.", "r²SCAN+rVV10 single point of a clean slab, with the search for lower states, in the DFT code (104 atoms): 398 s on 16 vCPUs (AMD EPYC).", "r²SCAN+rVV10 states of a free atom in the DFT code (1 atoms): 148 s on 8 vCPUs (AMD EPYC).", "RPBE single point of a clean slab, with the search for lower states, in the DFT code (104 atoms): 231 s on 16 vCPUs (AMD EPYC).", "RPBE states of a free atom in the DFT code (1 atoms): 39 s on 8 vCPUs (AMD EPYC).", "PBEsol single point of a clean slab, with the search for lower states, in the DFT code (104 atoms): 243 s on 16 vCPUs (AMD EPYC).", "PBEsol states of a free atom in the DFT code (1 atoms): 70 s on 8 vCPUs (AMD EPYC)."]}